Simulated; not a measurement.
{"material": "amorphous Ge₃₆Sb₁₈Se₂₅.₃Te₂₀.₇", "family": "chalcogenide glasses", "design": {"Ge": 36, "As": 0, "Sb": 18, "Si": 0, "Ga": 0, "chalcogens": {"Se": 55, "Te": 45}}, "nominal_atomic_percent": {"Ge": 36, "Sb": 18, "Se": 25.3, "Te": 20.7}, "method": "One small cell of this glass, which a learned potential quenched from the melt. r²SCAN-D3 in the DFT code relaxed the atoms without spin, in a cell whose volume the potential had set, and HSE06 was run on the result. A gap lies between a cell's highest filled and lowest empty levels at Γ. The gap without tail states leaves about four orbitals per hundred atoms out of each band. The formation energy is from the elements' crystals, with no correction. The quench is many orders of magnitude faster than any real melt's, and the glass has no hydrogen or pores, so a deposited film may be denser or lighter. This composition may crystallise or unmix when it is really melted. In tests r²SCAN-D3 lowered the potential's resting cells by 20 to 75 meV/atom, so the potential's structures are approximate.", "check_against_measurements": "None of these values has been checked against measurements.", "atoms_in_the_cell": {"Ge": 29, "Sb": 14, "Se": 20, "Te": 17}, "shows_crystalline_order": false, "formation_energy_ev_per_atom": -0.032, "r2scan_gap_ev": 0.717, "r2scan_gap_without_tail_states_ev": 1.152, "hse06_gap_ev": 0.897, "hse06_gap_without_tail_states_ev": 1.435, "relaxation": {"converged": true, "steps": 27, "energy_change_ev": -3.366, "largest_force_left_ev_per_angstrom": 0.034}, "structure_from_the_learned_potential": {"cubic_cell_side_angstrom": 13.399, "positions_angstrom": {"Ge": [[9.428, 9.681, 2.922], [7.337, 6.22, 10.402], [6.755, 4.086, 2.161], [8.168, 5.088, 6.853], [0.325, 4.836, 10.335], [4.288, 1.367, 2.572], [7.314, 0.041, 9.966], [9.88, 6.612, 11.045], [7.201, 6.859, 2.465], [10.631, 3.342, 6.34], [5.205, 6.535, 7.198], [1.366, 8.563, 2.186], [11.493, 5.548, 9.394], [10.528, 10.964, 9.066], [2.17, 11.366, 1.647], [10.107, 12.311, 12.76], [7.898, 1.578, 11.982], [5.08, 4.729, 9.575], [3.596, 0.48, 8.869], [12.21, 5.77, 0.09], [12.082, 6.093, 2.54], [2.177, 12.738, 4.83], [4.722, 1.956, 7.101], [10.559, 13.311, 4.62], [7.954, 12.8, 7.542], [0.154, 5.072, 4.229], [9.411, 6.548, 5.174], [8.786, 12.943, 1.385], [0.345, 2.576, 3.897]], "Sb": [[11.961, 8.373, 12.258], [12.808, 5.91, 6.831], [12.489, 9.046, 9.507], [6.639, 10.048, 0.473], [0.765, 2.812, 8.567], [7.101, 4.127, 12.663], [1.642, 7.818, 12.88], [2.072, 11.948, 7.464], [1.311, 7.921, 7.843], [13.195, 1.137, 1.632], [12.515, 11.17, 13.055], [0.368, 11.512, 10.435], [4.557, 10.459, 7.885], [4.366, 6.547, 13.267]], "Se": [[12.384, 1.535, 5.644], [2.072, 6.459, 10.212], [7.511, 7.25, 8.061], [11.852, 12.914, 9.09], [7.553, 11.412, 2.813], [5.045, 12.657, 10.373], [11.188, 7.794, 6.131], [10.042, 1.233, 2.568], [12.351, 8.464, 2.593], [4.359, 3.816, 2.087], [3.792, 11.578, 3.516], [9.893, 5.334, 3.161], [8.603, 8.321, 0.868], [7.893, 8.316, 4.465], [1.985, 1.414, 10.377], [2.58, 1.757, 4.608], [9.33, 10.881, 7.016], [10.075, 4.909, 12.741], [10.265, 1.205, 12.13], [6.818, 0.529, 0.443]], "Te": [[4.895, 8.385, 2.048], [5.752, 12.344, 6.18], [2.271, 6.447, 3.628], [8.578, 11.051, 10.959], [10.7, 3.067, 9.026], [0.234, 10.108, 6.216], [6.782, 2.836, 8.642], [0.008, 12.176, 3.294], [4.16, 8.574, 5.837], [2.449, 0.638, 0.615], [0.49, 3.927, 12.781], [2.781, 10.172, 11.926], [5.748, 8.135, 11.372], [3.105, 4.152, 7.576], [4.47, 3.358, 11.811], [8.615, 1.417, 5.937], [6.079, 4.926, 5.224]]}}, "structure_relaxed_by_dft": {"cubic_cell_side_angstrom": 13.399, "positions_angstrom": {"Ge": [[9.288, 9.722, 2.756], [7.459, 6.157, 10.477], [6.749, 4.296, 2.218], [8.615, 5.11, 6.801], [0.221, 5.121, 10.211], [4.12, 1.145, 2.899], [7.138, 0.499, 9.958], [9.844, 6.805, 11.09], [7.1, 6.975, 2.398], [10.659, 3.027, 6.343], [5.668, 6.44, 7.381], [1.322, 8.271, 2.581], [11.286, 5.579, 9.349], [10.592, 10.846, 9.242], [2.27, 11.59, 1.457], [10.203, 12.349, 12.883], [7.997, 1.788, 12.01], [5.405, 4.763, 9.45], [3.487, 0.599, 8.638], [12.074, 5.657, 0.0], [11.942, 5.766, 2.48], [1.937, 12.369, 4.864], [4.627, 2.05, 6.796], [10.539, 13.051, 4.586], [7.922, 12.786, 7.722], [13.245, 4.857, 4.372], [9.427, 6.706, 5.097], [8.769, 12.955, 1.399], [0.143, 2.354, 3.824]], "Sb": [[12.131, 8.406, 12.992], [12.567, 6.16, 6.908], [12.482, 9.074, 9.897], [6.117, 9.639, 13.327], [0.744, 3.152, 8.416], [7.023, 4.428, 12.763], [1.694, 7.919, 13.043], [2.09, 11.836, 7.766], [1.032, 8.229, 7.85], [13.08, 0.992, 1.293], [12.761, 11.676, 13.302], [0.422, 11.659, 10.405], [4.595, 10.405, 8.193], [4.465, 5.936, 0.099]], "Se": [[12.362, 1.17, 5.654], [1.808, 7.023, 10.215], [7.878, 7.211, 8.073], [11.859, 12.836, 9.119], [7.643, 11.528, 2.907], [4.931, 13.009, 10.335], [11.26, 8.084, 5.782], [10.251, 1.098, 2.532], [12.25, 8.185, 2.427], [4.344, 4.188, 2.112], [3.896, 11.932, 3.44], [9.671, 5.425, 3.037], [8.365, 8.294, 0.685], [7.822, 8.395, 4.383], [1.725, 1.483, 10.12], [2.354, 1.729, 4.641], [9.151, 10.758, 7.359], [10.111, 4.737, 12.428], [10.337, 1.204, 12.151], [6.896, 0.628, 0.453]], "Te": [[4.787, 8.344, 2.077], [5.763, 12.201, 6.363], [2.066, 5.975, 3.718], [8.83, 10.903, 11.227], [10.92, 2.955, 9.048], [1.27, 9.572, 4.899], [6.797, 2.73, 8.452], [13.255, 12.084, 3.113], [4.056, 8.272, 6.366], [2.582, 0.814, 0.643], [0.677, 4.215, 12.644], [2.99, 10.291, 12.312], [5.617, 7.987, 11.08], [3.236, 4.26, 7.64], [4.527, 3.554, 11.722], [8.597, 1.223, 5.866], [6.334, 4.883, 5.317]]}}, "run_times": ["a learned potential's quench at 0.5 K/ps in LAMMPS, 4 melts to a run, 4 runs (399 to 400 atoms): 5,667 to 7,605 s each on 4 vCPUs (AMD EPYC).", "a learned potential's quench of 6 small cells in LAMMPS (78 atoms): 212 s on 4 vCPUs (AMD EPYC).", "r²SCAN-D3 relaxation, 6 runs (77 to 80 atoms): 72 to 411 s each on 16 vCPUs (AMD EPYC, Intel Xeon).", "r²SCAN-D3 single point, 6 runs (77 to 80 atoms): 8 to 24 s each on 16 vCPUs (AMD EPYC, Intel Xeon).", "HSE06 single point, 6 runs (77 to 80 atoms): 36 to 63 s each on 16 vCPUs (AMD EPYC, Intel Xeon)."]}